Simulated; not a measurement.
{"property": "how strain changes a point defect's energies", "host": "monoclinic ZrO2", "formula": "ZrO2", "defect": "a vacancy of O", "symbol": "v_O", "method": "Plane-wave PAW DFT, in a supercell of 144 sites with one k-point away from Γ, Gaussian smearing of 0.01 eV and no symmetry, at 0 K and without vibrations, dispersion or spin–orbit coupling. Each charge starts from its own lowest site, structure and spin, which a search of many sites, rebonded shapes and random moves had found in r²SCAN and HSE06, without strain and with an older build. HSE06 relaxed the atoms to 0.005 eV/Å without strain, and to 0.01 at each strain of the series. DD-r²SCAN and r²SCAN each moved the atoms again, without strain. Each method has its own lattice and elastic constants, and its cutoff's middle is 510 eV in HSE06, 570 eV in DD-r²SCAN and 570 eV in r²SCAN. DD-r²SCAN is a dielectric-dependent global hybrid on r²SCAN, whose 20.6% of exact exchange is the inverse of r²SCAN's optical permittivity. Each relaxed cell was searched for lower electronic states, with an open shell's net spin held. A strained one starts from the unstrained structure and magnetic order, so another form may come lower under strain. Dipoles come from the stress less the perfect supercell's, averaged over the defect's own symmetry. Charged formation energies have Kumagai and Oba's correction, with r²SCAN's static permittivity and its slope in the strain. Their dipoles take the band edge's own slope, in place of the program's estimated offset.", "known_error": "Against measurements, and as a share of their mean size, HSE06 missed the volumes of 12 dopants in Si, Ge, GaAs and diamond by 20% on average, the pressure shifts of 16 levels in Si, Ge, GaAs and InP by 19%, and the traceless dipoles of 6 defects in Si and diamond by 26%, with every clear sign right. Most of those levels' shifts are largely the band's own. No other host was checked, and so no oxide or nitride.", "definitions": "Strain and stress are positive in tension. The conventional cell's a lies along x and its b in the plane of x and y, and tensors are listed as xx, yy, zz, yz, xz and xy. The elastic dipole is minus the formation energy's slope in the strain, with the atoms' chemical potentials fixed. The relaxation volume is that energy's slope in the pressure, where 1 Å³ is 6.24 meV/GPa. It's the crystal's change of volume at a fixed number of sites. An atom's listed neighbours are only its nearest, and may leave out bonds that are over about a tenth longer. So these volumes and the series leave out the new site that a vacancy's atom may take elsewhere, which its formation volume and enthalpy would include. A charged defect's values depend on where its electrons go, and have the Fermi level tied to the valence band's top unless they name the conduction band. Where a strain splits either edge, dipoles and slopes take its mean, while the series takes the highest valence state and the lowest conduction one. Under biaxial strain the crystal is a film on the named plane with a free face, and under uniaxial stress a bar along the named direction with free sides, both by linear elasticity. The values hold only for the printed form and its copies under the host's symmetry. Any form on an unlike site or along an unlike bond wasn't strained, though it can lie close in energy and have slopes of the other sign.", "notes": ["By the search it can also take the charge -1, at which it wasn't strained.", "All the methods share a supercell and k-point that needn't have the host's symmetry. Where an unpaired electron has nearly equal orbitals to choose from, that can pick one or turn the dipole."], "host_crystal": {"space_group": "P2_1/c", "a_b_c_Å": {"HSE06": [5.15, 5.197, 5.323], "DD-r²SCAN": [5.135, 5.199, 5.305], "r²SCAN": [5.153, 5.225, 5.33]}, "β_in_HSE06_degrees": 99.6, "volume_per_atom_Å3": {"HSE06": 11.71, "DD-r²SCAN": 11.65, "r²SCAN": 11.8}, "bulk_modulus_GPa": {"HSE06": 203, "DD-r²SCAN": 185, "r²SCAN": 176}, "elastic_constants_in_HSE06_GPa": {"C11": 344, "C12": 177, "C13": 107, "C15": 45, "C22": 393, "C23": 170, "C25": -6, "C33": 293, "C35": 1, "C44": 87, "C46": -10, "C55": 92, "C66": 130}, "band_gap_eV": {"HSE06": 5.3, "DD-r²SCAN": 6.02, "r²SCAN": 4.15}, "gap_under_pressure_meV_per_GPa": {"HSE06": -3.6, "DD-r²SCAN": 1.9, "r²SCAN": 0.8}, "dipole_to_add_per_unit_charge_for_the_conduction_band_in_HSE06_eV": [0.1, 3.7, -3.5, 0.0, -2.1, 0.0]}, "states": [{"charge": 2, "net_spin_μB": 0, "structure_in_HSE06": {"point_group_within_0.1_Å": "1", "in_words": "A site of O, which in the perfect crystal has 3 neighbours at a mean 2.08 Å, is empty, with 3 Zr at 2.28 to 2.32 Å from its middle. The host's other largest moves are O by 0.38 Å.", "nearest_atoms_Å": ["O -1.96 0.44 -0.80", "Zr -1.33 1.68 0.82", "Zr 1.93 -1.18 0.34", "Zr -0.79 -0.75 -2.05"]}, "elastic_dipole_eV": {"HSE06": [-2.3, 1.1, 4.3, -0.2, 1.8, -3.9], "DD-r²SCAN": [-3.1, 1.2, 2.5, -0.3, 2.1, -3.8], "r²SCAN": [-2.7, 1.4, 2.5, -0.3, 1.8, -3.6]}, "relaxation_volume_Å3": {"HSE06": 0.7, "DD-r²SCAN": -0.5, "r²SCAN": -0.3}, "relaxation_volume_with_the_Fermi_level_at_the_conduction_band_Å3": {"HSE06": -0.4, "DD-r²SCAN": 0.2, "r²SCAN": 0.0}, "slopes_of_the_formation_energy": {"meV_per_%_of_biaxial_strain": {"(0 0 1)": {"HSE06": 61, "DD-r²SCAN": 52, "r²SCAN": 44}}, "meV_per_%_of_strain_under_uniaxial_stress": {"[1 0 0]": {"HSE06": 43, "DD-r²SCAN": 49, "r²SCAN": 45}}}}, {"charge": 1, "net_spin_μB": 1, "structure_in_HSE06": {"point_group_within_0.04_Å": "1", "in_words": "A site of O, which in the perfect crystal has 3 neighbours at a mean 2.08 Å, is empty, with 3 Zr at 2.16 to 2.22 Å from its middle. The largest moments, in μB, are 0.28 on Zr, 0.24 on Zr and 0.20 on Zr.", "nearest_atoms_Å": ["Zr 1.82 -1.13 0.30", "Zr -1.25 1.59 0.75", "Zr -0.75 -0.70 -1.98"]}, "elastic_dipole_eV": {"HSE06": [-3.3, -1.2, 0.2, -0.6, 0.5, -1.3], "DD-r²SCAN": [-3.7, -1.2, -0.4, -0.6, 0.6, -1.1], "r²SCAN": [-3.3, -0.9, -0.3, -0.6, 0.5, -1.1]}, "relaxation_volume_Å3": {"HSE06": -1.2, "DD-r²SCAN": -1.8, "r²SCAN": -1.6}, "relaxation_volume_with_the_Fermi_level_at_the_conduction_band_Å3": {"HSE06": -1.7, "DD-r²SCAN": -1.4, "r²SCAN": -1.5}, "slopes_of_the_formation_energy": {"meV_per_%_of_biaxial_strain": {"(0 0 1)": {"HSE06": 49, "DD-r²SCAN": 46, "r²SCAN": 41}}, "meV_per_%_of_strain_under_uniaxial_stress": {"[1 0 0]": {"HSE06": 32, "DD-r²SCAN": 35, "r²SCAN": 32}}}}, {"charge": 0, "net_spin_μB": 0, "structure_in_HSE06": {"point_group_within_0.1_Å": "1", "in_words": "A site of O, which in the perfect crystal has 4 neighbours at a mean 2.21 Å, is empty, with 4 Zr at 2.15 to 2.29 Å from its middle.", "nearest_atoms_Å": ["Zr 0.64 1.49 1.41", "Zr -1.58 -1.11 0.99", "Zr -1.16 1.04 -1.63", "Zr 1.11 -1.57 -1.23"]}, "elastic_dipole_eV": {"HSE06": [-0.1, -0.6, -1.6, 0.9, 0.2, -0.3], "DD-r²SCAN": [-0.2, -0.6, -1.9, 0.8, 0.2, -0.2], "r²SCAN": [-0.1, -0.5, -1.9, 0.8, 0.3, -0.2]}, "relaxation_volume_Å3": {"HSE06": -0.7, "DD-r²SCAN": -1.1, "r²SCAN": -1.1}, "slopes_of_the_formation_energy": {"meV_per_%_of_biaxial_strain": {"(0 0 1)": {"HSE06": -7, "DD-r²SCAN": -11, "r²SCAN": -12}}, "meV_per_%_of_strain_under_uniaxial_stress": {"[1 0 0]": {"HSE06": -3, "DD-r²SCAN": 0, "r²SCAN": -1}}}}], "levels": [{"transition": "(+2/+1)", "above_the_valence_band_eV": {"HSE06": 3.67, "DD-r²SCAN": 3.98, "r²SCAN": 2.86}, "growth_of_its_distance_from_the_valence_band_meV_per_GPa": {"HSE06": -12, "DD-r²SCAN": -8, "r²SCAN": -8}, "growth_of_its_distance_from_the_conduction_band_meV_per_GPa": {"HSE06": 8, "DD-r²SCAN": 10, "r²SCAN": 9}}, {"transition": "(+1/0)", "notes": ["These charges' lowest forms are different centres, on unlike sites. So this level and its shifts hold only if the defect can move from one to the other."], "above_the_valence_band_eV": {"HSE06": 4.06, "DD-r²SCAN": 4.52, "r²SCAN": 3.33}, "growth_of_its_distance_from_the_valence_band_meV_per_GPa": {"HSE06": 3, "DD-r²SCAN": 4, "r²SCAN": 3}, "growth_of_its_distance_from_the_conduction_band_meV_per_GPa": {"HSE06": -6, "DD-r²SCAN": -2, "r²SCAN": -3}}], "agreement_of_the_methods": "Each of the defect's volumes and slopes has 3 methods. Of the 13 that aren't close to zero, they differ on the sign of 1 (the volume of the charge +2), and their range is a median 32% of the largest size. They agree on the order of the charges' volumes.", "series_in_HSE06": {"hydrostatic_pressure": {"volume_change_%": [-1.5, 0.0, 1.5], "pressure_GPa": [2.91, 0.0, -3.05], "band_gap_eV": [5.294, 5.296, 5.311], "charge_+2": {"change_in_formation_energy_meV": [1, 0, -30], "the_same_at_the_conduction_band_meV": [-3, 0, 0], "mean_distance_from_an_empty_site_of_O_to_its_neighbours_Å": [2.285, 2.299, 2.316]}, "charge_+1": {"change_in_formation_energy_meV": [-29, 0, 14], "the_same_at_the_conduction_band_meV": [-31, 0, 28], "mean_distance_from_an_empty_site_of_O_to_its_neighbours_Å": [2.166, 2.181, 2.198]}, "charge_0": {"change_in_formation_energy_meV": [-20, 0, 8], "mean_distance_from_an_empty_site_of_O_to_its_neighbours_Å": [2.195, 2.212, 2.228]}, "(+2/+1)_above_the_valence_band_eV": [3.645, 3.675, 3.718], "(+1/0)_between_different_centres_above_the_valence_band_eV": [4.072, 4.063, 4.058]}, "biaxial_strain_on_(0 0 1)": {"strain_%": [-2.0, -1.0, 0.0, 1.0, 2.0], "stress_GPa": [-8.19, -4.09, 0.0, 3.97, 7.74], "volume_change_per_unit_strain": 1.05, "band_gap_eV": [5.553, 5.396, 5.296, 5.226, 5.17], "rise_of_the_valence_top_beyond_its_mean_slope_meV": [-42, -12, 0, -10, -36], "charge_+2": {"change_in_formation_energy_meV": [-224, -89, 0, 35, 25], "the_same_at_the_conduction_band_meV": [290, 111, 0, -105, -227], "mean_distance_from_an_empty_site_of_O_to_its_neighbours_Å": [2.274, 2.285, 2.299, 2.314, 2.329]}, "charge_+1": {"change_in_formation_energy_meV": [-159, -65, 0, 34, 41], "the_same_at_the_conduction_band_meV": [98, 35, 0, -36, -85], "mean_distance_from_an_empty_site_of_O_to_its_neighbours_Å": [2.148, 2.163, 2.181, 2.199, 2.217]}, "charge_0": {"change_in_formation_energy_meV": [-24, -1, 0, -15, -43], "mean_distance_from_an_empty_site_of_O_to_its_neighbours_Å": [2.194, 2.202, 2.212, 2.222, 2.232]}, "(+2/+1)_above_the_valence_band_eV": [3.74, 3.699, 3.675, 3.674, 3.691], "(+1/0)_between_different_centres_above_the_valence_band_eV": [4.197, 4.127, 4.063, 4.014, 3.979]}, "uniaxial_stress_along_[1 0 0]": {"strain_%": [-1.0, 0.0, 1.0], "stress_GPa": [-2.3, 0.0, 2.43], "volume_change_per_unit_strain": 0.47, "band_gap_eV": [5.296, 5.296, 5.285], "charge_+2": {"change_in_formation_energy_meV": [-43, 0, 36], "the_same_at_the_conduction_band_meV": [-43, 0, 14], "mean_distance_from_an_empty_site_of_O_to_its_neighbours_Å": [2.295, 2.299, 2.304]}, "charge_+1": {"change_in_formation_energy_meV": [-32, 0, 28], "the_same_at_the_conduction_band_meV": [-33, 0, 17], "mean_distance_from_an_empty_site_of_O_to_its_neighbours_Å": [2.177, 2.181, 2.185]}, "charge_0": {"change_in_formation_energy_meV": [0, 0, -5], "mean_distance_from_an_empty_site_of_O_to_its_neighbours_Å": [2.208, 2.212, 2.215]}, "(+2/+1)_above_the_valence_band_eV": [3.685, 3.675, 3.667], "(+1/0)_between_different_centres_above_the_valence_band_eV": [4.096, 4.063, 4.029]}}, "run_times": ["HSE06 relaxation and search for lower states of the perfect supercell, in the DFT code (144 atoms): 37 s on one H200.", "HSE06 relaxation and search for lower states, in the DFT code, 3 runs (143 atoms): 33 to 42 s each on one H200.", "HSE06 relaxations and searches for lower states under strain of the perfect supercell, in the DFT code, 2 runs (144 atoms): 54 to 107 s each on one H100.", "HSE06 relaxations and searches for lower states under strain of the perfect supercell, in the DFT code (144 atoms): 51 s on one H200.", "HSE06 relaxations and searches for lower states under strain, in the DFT code, 3 runs (143 atoms): 180 to 257 s each on one H200.", "DD-r²SCAN relaxation and search for lower states of the perfect supercell, in the DFT code (144 atoms): 49 s on one H200.", "DD-r²SCAN relaxation and search for lower states, in the DFT code, 3 runs (143 atoms): 56 to 64 s each on one H200.", "r²SCAN relaxation and search for lower states of the perfect supercell, in the DFT code (144 atoms): 147 s on 8 vCPUs (AMD EPYC).", "r²SCAN relaxation and search for lower states, in the DFT code, 3 runs (143 atoms): 147 to 274 s each on 8 vCPUs (AMD EPYC)."]}